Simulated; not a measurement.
{"formula": "Ra2Mn2OSe2F2", "space_group": "I4/mmm", "property": "orbital make-up of the electronic states", "method": {"name": "r²SCAN, with Löwdin's projections of the states", "program": "our DFT code", "known_error": "In our tests on 61 crystals, our DFT code and VASP agreed within 0.05 eV on a centre and 1 point on a share nine times in ten, but another choice of orbitals often changes a share by 10 to 60% of itself, and typically moves a centre by 0.1 eV, or by 0.3 for an early metal's d and 0.7 for a metal's p."}, "notes": ["Our DFT code projects the states on free atoms' orbitals, made orthogonal by Löwdin's method, and our own script averages over energy, so counts and shares are approximate.", "A shell's centre is the mean energy of the middle 80% of its filled states, over all its element's atoms, and its marks are the means around their 10% and 90% points. Its count includes its share of the bonds, so a formally empty shell has one too.", "What a shell has below the lowest energy that is counted, as in the 2s bands of N, O and F, is left out, so its count can be short.", "Energies are from the valence-band top, and states are counted down to −12 eV. A shell may have gaps between its marks, so its centre is a mean and needn't be a level. Weight in a distant band can pull a mark far out, and the centre too.", "The shares of the highest filled and the lowest empty state are means over any states that are degenerate with them. Those within 0.3 eV can differ, since a flatter band nearby can outweigh that state.", "The rest of the states lies in shells that aren't named, such as most elements' outer s, or in no orbital, as between the atoms. Most metals' empty p shells aren't projected on, so their neighbours' counts and shares take in part of that weight.", "The empty d shell of Ra is projected on for the shares, and not for the counts.", "The d shell of Ra is wide enough to take in part of the neighbours' states, so its weight in the filled states can be too high.", "These states are calculated without spin–orbit coupling, which would split Se 4p.", "The remaining notes are on the crystal's structure and ground state.", "Nearly all the compounds of Ra from which the hull is built are copies of like elements' compounds, so a missing competing phase is likelier than usual.", "r²SCAN can choose the wrong magnetic order, or give one to a crystal that really has none."], "caution": "The crystal's structure or ground state is in some doubt; see the notes after the results.", "values": {"filled_shells": {"Mn 3d": {"electrons_per_atom": 5.3, "centre_eV": -3.1, "lower_mark_eV": -4.7, "upper_mark_eV": -1.2}, "O 2p": {"electrons_per_atom": 5.2, "centre_eV": -4.03, "lower_mark_eV": -5.8, "upper_mark_eV": -1.5}, "Se 4p": {"electrons_per_atom": 5.3, "centre_eV": -2.81, "lower_mark_eV": -4.8, "upper_mark_eV": -1.1}, "F 2p": {"electrons_per_atom": 5.8, "centre_eV": -5.37, "lower_mark_eV": -6.4, "upper_mark_eV": -4.9}}, "shares_within_0.3_eV_of_the_valence_band_top_percent": {"Mn 3d": 41, "Se 4p": 28, "O 2p": 21, "Ra 6d": 5, "the rest": 6}, "shares_within_0.3_eV_of_the_conduction_band_bottom_percent": {"Mn 3d": 65, "Ra 6d": 16, "Se 4p": 1, "F 2p": 1, "the rest": 17}, "shares_of_the_highest_filled_state_percent": {"Mn 3d": 40, "Se 4p": 30, "O 2p": 20, "Ra 6d": 5, "the rest": 5}, "shares_of_the_lowest_empty_state_percent": {"Mn 3d": 52, "Ra 6d": 25, "the rest": 22}}, "structure": {"cell": {"a": 4.289, "c": 20.524}, "sites": [["Ra", "4e", 0, 0, 0.1695], ["Mn", "4c", 0, 0.5, 0], ["O", "2a", 0, 0, 0], ["Se", "4e", 0, 0, 0.411], ["F", "4d", 0, 0.5, 0.25]], "relaxed_in": "r²SCAN", "starting_structure": "a guess, made by putting other elements into another crystal's structure, with its cell estimated from like compounds, by learned potentials and a fit to DFT's volumes"}, "ground_state": {"method": "r²SCAN", "program": "our DFT code", "energy_above_hull_meV_per_atom": 1, "magnetic_order": "antiferromagnetic"}, "notes_on_the_results": {"notes": ["The remaining notes are on the crystal's structure and ground state.", "Without a U, the gap in r²SCAN of a compound with moments on an open d shell can be several times too narrow."]}, "run_times": {"this_property": ["Our DFT code, r²SCAN single point with density of states, 2 runs (9 atoms, 6×6×6 k-mesh, 13×13×13 k-mesh for the density of states, spin-polarised): 98 s to 2.1 min each on 16 vCPUs (Intel Xeon).", "Of these, the runs added for the analysis of the shells (methods run: r²SCAN) used 34 vCPU-minutes.", "Of these, the runs added for the analysis of the band edges (methods run: r²SCAN) used 26 vCPU-minutes.", "A calculation may also rest on runs that weren't added for it."]}}